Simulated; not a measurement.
{"title": "Ordered monolayers of R–OH (R = phenyl) on bare TiN(100)", "method": "Plane-wave PAW DFT in VASP 6.6.1, at 0 K with no vibrations. rev-vdW-DF2 relaxed the structures, and r²SCAN+rVV10, optB88-vdW and BEEF-vdW are single points on those. The three vdW-DFs use VASP's recommended PAW datasets at 500 eV, and r²SCAN+rVV10 harder ones at 600 eV. The single points have real-space projectors, a dipole correction and on a metal a finer mesh of k-points than the relaxations. Smearing is Gaussian, of 0.15 eV on a metal and otherwise 0.03, and energies are extrapolated to none. At each density, rigid molecules with extended chains were packed from random starts, the learned potential PET-MAD-S with D3 relaxed and varied the best of those, and DFT relaxed the lowest few. The free molecule is the lowest of up to four conformers, with its chain extended. Further searches started with a ring lying flat on the face, and at each density also with an upright molecule beside it. That one was free to leave the face.", "known_errors": "This kind of calculation missed our marks against measured monolayers, each of which was compared at its measured density, or else at the one with the lowest energy per molecule. For 33 layers the change of work function was off by 0.5 to 0.6 eV (69 to 87%, by the functional), mostly too negative, which is about as poor as guessing one value. Only 8 of those were measured from a clean face, and there rev-vdW-DF2 was off by 0.4 eV (56%). The tilts of 22 were off by 23° (109%), mostly too large. The thicknesses of 13 were off by 18%, and the densities of 18 by 19%, both mostly too small. The energies are unchecked. A second, harder search of 55 random layers found a packing over 0.1 eV lower for 3 of them, by up to 0.3 eV (16%). It moved their changes of work function, which depend strongly on the packing, by about 0.14 eV (12%) on average, and by up to 1.6 eV. Finer k-points moved 16 layers' energies by at most 0.02 eV (0.3% on average). The layer is a perfect crystal with at most three molecules in its cell, on a flat face. So small a cell can space the heads unevenly, which overstates a layer's crowding. A real layer has disordered chains, domains and pinholes, and may rebuild the face, as thiolates do on Cu, Ag and Au by binding adatoms. The search started from the stated form of the head, with acidic protons free to move, so another form may be lower. No barrier to forming the layer, or to its falling apart, was calculated. The energies leave out the entropy that a gas loses on binding, and any solvent, so they don't by themselves say which density forms. ", "face": {"name": "bare TiN(100)", "made": "The slab was cut from the bulk crystal, with 4 atomic layers. The lowest 2 are held at the bulk's places. It keeps the lattice constants of r²SCAN+rVV10, and was relaxed again in each layer's own cell."}, "molecule": {"formula": "C₆H₆O", "smiles": "Oc1ccccc1", "R": "phenyl"}, "equation": "R–OH → RO* + ½ H₂", "notation": "* marks what is on the face, and a negative energy is downhill from the clean face and the gas. A tilt is from the face's normal, and the thickness runs from the clean face's highest atom to each molecule's highest, both other than H, and is averaged over the cell's molecules. The change of work function is that of the vacuum level over the face, against that under the slab.", "layers": [{"molecules_per_nm²": 4.48, "area_per_molecule_Å²": 22.3, "molecules_in_the_cell": 2, "k_points": "4×10", "energy_of_the_equation_per_molecule_eV": {"rev-vdW-DF2": -1.58, "r²SCAN+rVV10": -1.79, "optB88-vdW": -1.86, "BEEF-vdW": -1.41}, "energy_per_area_in_rev-vdW-DF2_eV_per_nm²": -7.1, "change_of_work_function_eV": {"rev-vdW-DF2": 0.77, "r²SCAN+rVV10": 1.01, "optB88-vdW": 0.8, "BEEF-vdW": 0.92}, "work_function_of_the_clean_slab_eV": {"rev-vdW-DF2": 3.18, "r²SCAN+rVV10": 2.79, "optB88-vdW": 3.19, "BEEF-vdW": 3.14}, "tilt_of_each_tail_degrees": [11, 41], "thickness_Å": 5.6, "each_molecule's_bonds_to_the_face_Å": ["O–Ti 1.83", "O–Ti 1.86"], "packings_relaxed_with_the_potential": 58, "DFT's_other_packings_above_it_eV_per_molecule": [0.01, 0.02]}, {"molecules_per_nm²": 3.74, "area_per_molecule_Å²": 26.8, "molecules_in_the_cell": 2, "k_points": "7×5", "energy_of_the_equation_per_molecule_eV": {"rev-vdW-DF2": -1.66, "r²SCAN+rVV10": -1.9, "optB88-vdW": -1.93, "BEEF-vdW": -1.41}, "energy_per_area_in_rev-vdW-DF2_eV_per_nm²": -6.2, "change_of_work_function_eV": {"rev-vdW-DF2": 0.89, "r²SCAN+rVV10": 1.11, "optB88-vdW": 0.93, "BEEF-vdW": 1.03}, "work_function_of_the_clean_slab_eV": {"rev-vdW-DF2": 3.18, "r²SCAN+rVV10": 2.78, "optB88-vdW": 3.19, "BEEF-vdW": 3.14}, "tilt_of_each_tail_degrees": [61, 31], "thickness_Å": 4.8, "each_molecule's_bonds_to_the_face_Å": ["O–Ti 1.91, C–Ti 2.85", "O–Ti 1.86"], "packings_relaxed_with_the_potential": 50, "DFT's_other_packings_above_it_eV_per_molecule": [0.05, 0.05, 0.14]}, {"molecules_per_nm²": 3.2, "area_per_molecule_Å²": 31.2, "molecules_in_the_cell": 2, "k_points": "5×6", "energy_of_the_equation_per_molecule_eV": {"rev-vdW-DF2": -1.8, "r²SCAN+rVV10": -2.06, "optB88-vdW": -2.05, "BEEF-vdW": -1.43}, "energy_per_area_in_rev-vdW-DF2_eV_per_nm²": -5.8, "change_of_work_function_eV": {"rev-vdW-DF2": 0.88, "r²SCAN+rVV10": 1.08, "optB88-vdW": 0.92, "BEEF-vdW": 1.01}, "work_function_of_the_clean_slab_eV": {"rev-vdW-DF2": 3.18, "r²SCAN+rVV10": 2.79, "optB88-vdW": 3.19, "BEEF-vdW": 3.14}, "tilt_of_each_tail_degrees": [45, 85], "thickness_Å": 3.8, "each_molecule's_bonds_to_the_face_Å": ["O–Ti 1.92", "O–Ti 1.99, C–Ti 2.74, C–Ti 2.82, C–Ti 2.86"], "packings_relaxed_with_the_potential": 59, "DFT's_other_packings_above_it_eV_per_molecule": [0.0, 0.07], "doubts": ["Some of these results are doubtful; see the notes after them."], "notes_on_the_results": {"doubts": ["A ring has leant over, and binds the metal through its own carbons, so its values are unlike an upright layer's, which in BEEF-vdW is often the lower."]}}], "between_the_densities": {"molecules_per_nm²_with_the_lowest_energy_per_molecule": {"rev-vdW-DF2": 3.2, "r²SCAN+rVV10": 3.2, "optB88-vdW": 3.2, "BEEF-vdW": 3.2}, "one_density_is_within_0.05_eV_of_the_lowest_in_every_method": true, "energy_of_each_added_molecule_eV": {"from 3.20 to 3.74 per nm²": {"rev-vdW-DF2": -0.8, "r²SCAN+rVV10": -0.9, "optB88-vdW": -1.2, "BEEF-vdW": -1.3}, "from 3.74 to 4.48 per nm²": {"rev-vdW-DF2": -1.2, "r²SCAN+rVV10": -1.2, "optB88-vdW": -1.5, "BEEF-vdW": -1.4}}, "note": "An added molecule's energy is a small difference between two layers, which magnifies their errors several times."}, "structure_of_one_layer": {"molecules_per_nm²": 4.48, "cell_Å": [[-0.0, 10.77, 0.0], [-4.142, -0.828, 0.0], [0.0, 0.0, 30.0]], "atoms_Å": ["Ti -0.41 2.07 1.00 held", "N -2.49 1.66 1.00 held", "Ti -2.49 1.66 3.11 held", "N -0.41 2.07 3.11 held", "Ti -0.41 2.07 5.23", "N -2.49 1.66 5.28", "Ti -2.48 1.65 7.58", "N -2.90 3.73 7.32", "Ti -2.90 3.73 1.00 held", "N -0.83 4.14 1.00 held", "Ti -0.83 4.14 3.11 held", "N -2.90 3.73 3.11 held", "Ti -2.90 3.73 5.23", "N -0.83 4.14 5.24", "Ti -0.83 4.14 7.23", "N -1.25 6.21 7.33", "Ti -3.73 7.87 1.00 held", "N -1.66 8.28 1.00 held", "Ti -1.66 8.28 3.11 held", "N -3.73 7.87 3.11 held", "Ti -3.72 7.84 5.23", "N -1.66 8.29 5.24", "Ti -1.65 8.28 7.24", "N -2.07 -0.42 7.35", "Ti -2.07 -0.41 1.00 held", "N 0.00 0.00 1.00 held", "Ti 0.00 0.00 3.11 held", "N -2.07 -0.41 3.11 held", "Ti -2.08 -0.38 5.22", "N 0.00 -0.00 5.24", "Ti -0.00 0.01 7.22", "N -0.42 2.07 7.33", "Ti -1.24 6.21 1.00 held", "N -3.31 5.80 1.00 held", "Ti -3.31 5.80 3.11 held", "N -1.24 6.21 3.11 held", "Ti -1.24 6.21 5.23", "N -3.31 5.79 5.27", "Ti -3.31 5.80 7.56", "N -3.72 7.88 7.33", "O -2.54 1.67 9.41", "C -2.82 1.73 10.72", "C -2.50 2.88 11.46", "C -2.75 2.92 12.83", "C -3.32 1.82 13.48", "C -3.67 0.69 12.74", "C -3.42 0.64 11.37", "H -2.06 3.73 10.94", "H -2.48 3.81 13.40", "H -3.52 1.85 14.55", "H -4.14 -0.17 13.23", "H -3.67 -0.25 10.78", "O -3.45 5.82 9.41", "C -4.23 6.30 10.39", "C -4.44 7.69 10.53", "C -5.22 8.18 11.58", "C -5.79 7.30 12.51", "C -5.59 5.93 12.37", "C -4.82 5.43 11.32", "H -3.93 8.37 9.84", "H -5.38 9.25 11.68", "H -6.41 7.69 13.32", "H -6.04 5.23 13.08", "H -4.63 4.36 11.21"]}, "run_times": ["rev-vdW-DF2 relaxation of a molecule in VASP, with the learned potential PET-MAD-S choosing the steps (13 atoms): 161 s on 32 vCPUs (AMD EPYC).", "single points of a molecule in VASP, in rev-vdW-DF2, optB88-vdW, BEEF-vdW (13 atoms): 359 s on 32 vCPUs (AMD EPYC).", "single points of a molecule in VASP, in r²SCAN+rVV10 (13 atoms): 249 s on 32 vCPUs (AMD EPYC).", "rev-vdW-DF2 relaxation of a molecule in VASP, with the learned potential PET-MAD-S choosing the steps (2 atoms): 160 s on 8 vCPUs (AMD EPYC).", "single points of a molecule in VASP, in rev-vdW-DF2, optB88-vdW, BEEF-vdW (2 atoms): 206 s on 8 vCPUs (AMD EPYC).", "single points of a molecule in VASP, in r²SCAN+rVV10 (2 atoms): 183 s on 8 vCPUs (AMD EPYC).", "search over packings with the learned potential PET-MAD-S and D3, 7 runs (64 to 80 atoms): 249 to 627 s each on 32 vCPUs (AMD EPYC, Intel Xeon).", "rev-vdW-DF2 relaxation in VASP, with the learned potential PET-MAD-S choosing the steps, 9 runs (56 to 80 atoms): 1,379 to 3,456 s each on 32 vCPUs (AMD EPYC, Intel Xeon).", "rev-vdW-DF2 relaxation in VASP, with the learned potential PET-MAD-S choosing the steps, 9 runs (24 to 48 atoms): 766 to 3,519 s each on 16 vCPUs (AMD EPYC, Intel Xeon).", "single points in VASP, in rev-vdW-DF2, optB88-vdW, BEEF-vdW, 5 runs (56 to 80 atoms): 1,748 to 2,854 s each on 32 vCPUs (AMD EPYC, Intel Xeon).", "single points in VASP, in rev-vdW-DF2, optB88-vdW, BEEF-vdW, 5 runs (24 to 48 atoms): 1,275 to 3,407 s each on 16 vCPUs (AMD EPYC, Intel Xeon).", "single points in VASP, in r²SCAN+rVV10, 6 runs (40 to 80 atoms): 3,759 to 11,493 s each on 32 vCPUs (AMD EPYC, Intel Xeon).", "single points in VASP, in rev-vdW-DF2, with spin, 3 runs (64 to 80 atoms): 771 to 1,356 s each on 32 vCPUs (AMD EPYC, Intel Xeon).", "search over packings with the learned potential PET-MAD-S and D3, 2 runs (36 atoms): 171 to 192 s each on 16 vCPUs (Intel Xeon)."]}